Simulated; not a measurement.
{"material": "P3₁21 Te(10-10) on Fm-3m CrN(100)", "family": "junctions of semiconductors and insulators", "design": {"substrate": "CrN", "film": "Te", "fit": 1}, "method": "One abrupt interface between two stoichiometric slabs in vacuum, at 0 K, with the film strained to the substrate. Indices are on the axes of each space group's standard setting. Each crystal was relaxed beforehand in r²SCAN+rVV10 in VASP. The learned potential PET-MAD ranked its faces and endings, and with D3 chose the arrangement, and but for magnetic metals and some other magnets set the film's thinning and inner displacements and each slab's far face, which DFT holds as they are. r²SCAN+rVV10 in our DFT code (PAW, 480 eV, dipole correction) relaxed up to 6 Å on each side of the interface, and the same atoms of each slab alone, for up to three pairs of endings. The values are those of the pair with the highest work of separation less the cost of its two cuts, which is the potential's less what the bare slabs gain in DFT. Band edges are those of the unstrained bulk crystals in HSE06, plus any spin–orbit shift from r²SCAN in VASP, lined up by the atoms' potentials in each slab's middle, and followed to the interface along any field there.", "check_against_measurements": {"summary": "The valence offsets were compared with published measurements on 103 pairs, whatever face was measured, and the conduction offsets on 40, many of them derived from measured gaps. They were 0.91 and 0.93 eV off (root mean square). Half of the valence offsets were within 0.38 eV, but 19 missed by over 1 eV, and the worst by 3.9 eV. Sorted afterwards, those with a face that is said to be made neutral by a partly filled plane, or with a warning of a field, did no better than predicting no change, and those with a gap of over 6 eV were about 1.2 eV off. The work and the dipole are unchecked. About a fifth of the library was added after this comparison: most of its magnets, ordered alloys and semimetals, every crystal of over 24 atoms, and those with Pr, Nd or a noble gas.", "properties": {"valence offset": {"bar": "missed, with a mean error in a change of 0.92 eV, against a bar of 0.35 and 1.76 for predicting no change", "least_change_taken_as_resolved": "0.95 eV"}, "conduction offset": {"bar": "missed, with a mean error in a change of 0.70 eV, against a bar of 0.35 and 1.42 for predicting no change", "least_change_taken_as_resolved": "0.95 eV"}}}, "known_limit": "Our DFT code often warns that a k-mesh, which is shifted off Γ, lacks the crystal's symmetry. For 107 bulk crystals with that warning, the HSE06 gaps were within 0.1 eV of VASP's. Its effect on the slabs is untested.", "warnings": ["Real CrN has another antiferromagnetic order than this one.", "HSE06 can miss a magnet's gap by over 1 eV. It makes those of iron(III)'s and chromium(III)'s oxides too wide, and those of manganese(II)'s compounds too narrow.", "Nothing tests how far the two crystals would react in time, or whether this interface could be grown. Other faces, endings or oxygen contents can give very different values."], "caution": "Some of these results are doubtful; see the notes after them.", "substrate": {"formula": "CrN", "space_group": "Fm-3m", "lattice_lengths_A": [4.15, 4.15, 4.15], "face": "(100)", "cells_in_the_ending": 1, "outer_planes_before_relaxing": "Cr₂N₂, Cr₂N₂ at 2.1 Å", "on_the_relaxed_bare_face": "each element's outermost atom lies at a depth of 0.0 Å for N and 0.1 Å for Cr", "space_group_note": "The group is that without the spins. The cell was relaxed in a magnetic order of lower symmetry.", "hse06_gap_eV": 1.62, "r2scan_rvv10_gap_without_spin_orbit_coupling_eV": 0.29, "spin_orbit_coupling_included": false, "bare_ionisation_energy_eV": 4.92, "bare_electron_affinity_eV": 3.3}, "film": {"formula": "Te", "space_group": "P3_121", "lattice_lengths_A": [4.467, 4.467, 5.95], "face": "(10-10)", "cells_in_the_ending": 1, "outer_planes_before_relaxing": "Te, Te at 1.0 Å, Te at 2.1 Å", "note": "The lattice lengths are the unstrained crystal's, and the bare levels the strained film's.", "hse06_gap_eV": 0.41, "r2scan_rvv10_gap_without_spin_orbit_coupling_eV": 0.34, "spin_orbit_coupling_included": true, "bare_ionisation_energy_eV": 4.63, "bare_electron_affinity_eV": 4.21}, "fit": "2 cells of Te(10-10) on 3 of CrN(100), with [0001] along [01-1], in 51.6 Å² and 168 atoms; the film is strained by +0.2% and −3.1% in the plane and +2.8% along its normal", "values": {"valence_offset_eV": 0.55, "conduction_offset_eV": -0.66, "work_of_separation_J_per_m2": 0.69, "shortest_distance_across_A": 2.61, "interface_dipole_eV": 0.25, "alignment": "straddling (type I), with the lower conduction edge in Te and the higher valence edge in Te"}, "standard_errors": {"valence_offset_eV": 0.2, "conduction_offset_eV": 0.2, "interface_dipole_eV": 0.2}, "definitions": {"valence_offset_eV": "The film's valence edge less the substrate's.", "conduction_offset_eV": "The film's conduction edge less the substrate's.", "work_of_separation_J_per_m2": "The energy to part the interface into two relaxed slabs, with the film still strained.", "shortest_distance_across_A": "The shortest distance between an atom of the substrate and one of the film.", "interface_dipole_eV": "How far joining raises the film's levels against the substrate's, from where a common vacuum level puts them.", "standard_errors": "Rough allowances for tied endings, a field in a slab, charge in r²SCAN's bands or a semimetal's gap on the k-mesh. They aren't statistical, and leave out the method's own error."}, "search": ["the learned potential PET-MAD, with D3's dispersion, relaxed 32 placings, and has a work of separation of 0.53 J/m² for this one", "CrN ends, before relaxing and in one cell of its face, in Cr₂N₂, Cr₂N₂ at 2.1 Å", "Te ends, before relaxing and in one cell of its face, in Te, Te at 1.0 Å, Te at 2.1 Å", "Te is chiral, and the search may have laid it in either hand", "the potential has no spin, and was given Al in place of Cr", "in the search, magnetic CrN kept its bulk's structure throughout"], "other_endings": [], "bonding": "shortest distance across 2.61 Å (Te–N, the film's atom first); contacts within 1.17 times their covalent radii and 0.7 Å of both atoms' shortest: Te–Cr 5.8 per nm² at 2.74–2.91 Å", "magnetism": ["bulk CrN is antiferromagnetic, with 2.8 µB on Cr, which came lowest from 3 collinear starts in VASP's r²SCAN before it was relaxed, by 23 meV for each magnetic atom; longer and non-collinear orders weren't tried, and the real crystal's may differ", "in our DFT code's spheres, which differ from VASP's, its magnetic atoms nearest the interface have 2.3 to 2.4 µB on Cr, against 2.3 µB on Cr at the bare face; inside the slab they have 2.3 to 2.4 µB on Cr", "CrN's cells are counted as magnetic ones, and its slab's moments needn't cancel", "with spins started as in the bulk, the joined cell has 0.0 µB, and its parts 0.0"], "moments_of_the_structures_atoms_bohr_magnetons": [2.42, -0.0, -2.42, 0.0, 2.35, 0.04, -2.35, -0.04, 2.37, -0.0, -2.37, 0.0, 2.36, -0.0, -2.36, 0.0, 2.36, 0.0, -2.36, -0.0, 2.36, 0.0, -2.36, -0.0, 2.37, 0.0, -2.37, -0.0, 2.34, 0.0, -2.34, -0.0, 2.35, 0.0, -2.35, -0.0, 2.29, -0.03, -2.29, 0.03, 2.35, 0.0, -2.3, 0.0, 2.42, -0.0, -2.42, 0.0, 2.35, 0.04, -2.35, -0.04, 2.37, -0.0, -2.37, 0.0, 2.36, -0.0, -2.36, 0.0, 2.36, 0.0, -2.36, -0.0, 2.36, 0.0, -2.36, -0.0, 2.37, 0.0, -2.37, -0.0, 2.35, 0.0, -2.35, -0.0, 2.36, 0.0, -2.36, 0.0, 2.3, -0.02, -2.32, 0.03, 2.31, 0.02, -2.31, 0.03, 2.42, -0.0, -2.42, 0.0, 2.35, 0.04, -2.35, -0.04, 2.37, -0.0, -2.37, 0.0, 2.36, -0.0, -2.36, 0.0, 2.36, 0.0, -2.36, -0.0, 2.36, 0.0, -2.36, -0.0, 2.37, 0.0, -2.37, -0.0, 2.35, 0.0, -2.34, -0.0, 2.35, 0.0, -2.36, 0.0, 2.3, -0.01, -2.31, 0.03, 2.34, 0.01, -2.34, 0.01, -0.0, -0.0, -0.0, -0.0, -0.0, -0.0, -0.0, -0.0, -0.0, -0.0, 0.0, -0.0, 0.0, -0.0, -0.0, -0.02, 0.0, -0.03, -0.0, -0.0, -0.0, -0.0, -0.0, -0.0, -0.0, -0.0, -0.0, -0.0, -0.0, -0.0, 0.0, -0.0, -0.0, -0.01, -0.0, -0.02], "structure": {"cell_A": [[0.0, 5.765, 0.0], [-8.956, 0.0, 0.0], [0.0, 0.0, 60.48]], "symbols": "Cr N Cr N Cr N Cr N Cr N Cr N Cr N Cr N Cr N Cr N Cr N Cr N Cr N Cr N Cr N Cr N Cr N Cr N Cr N Cr N Cr N Cr N Cr N Cr N Cr N Cr N Cr N Cr N Cr N Cr N Cr N Cr N Cr N Cr N Cr N Cr N Cr N Cr N Cr N Cr N Cr N Cr N Cr N Cr N Cr N Cr N Cr N Cr N Cr N Cr N Cr N Cr N Cr N Cr N Cr N Cr N Cr N Cr N Cr N Cr N Cr N Cr N Cr N Cr N Cr N Cr N Te Te Te Te Te Te Te Te Te Te Te Te Te Te Te Te Te Te Te Te Te Te Te Te Te Te Te Te Te Te Te Te Te Te Te Te", "substrate_atoms": 132, "positions_from_the_learned_potential_A": [[-2.99, 1.84, 7.41], [-4.48, 3.28, 7.41], [-2.99, 4.72, 7.41], [-4.48, 0.4, 7.41], [-4.48, 3.38, 9.48], [-2.99, 4.83, 9.48], [-4.48, 0.5, 9.48], [-2.99, 1.94, 9.48], [-2.99, 4.93, 11.56], [-4.48, 0.61, 11.56], [-2.99, 2.05, 11.56], [-4.48, 3.49, 11.56], [-4.48, 0.71, 13.63], [-2.99, 2.15, 13.63], [-4.48, 3.59, 13.63], [-2.99, 5.03, 13.63], [-2.99, 2.26, 15.7], [-4.48, 3.7, 15.7], [-2.99, 5.14, 15.7], [-4.48, 0.82, 15.7], [-4.48, 3.8, 17.77], [-2.99, 5.24, 17.77], [-4.48, 0.92, 17.77], [-2.99, 2.36, 17.77], [-2.99, 5.35, 19.84], [-4.48, 1.02, 19.84], [-2.99, 2.47, 19.84], [-4.48, 3.91, 19.84], [-4.48, 1.13, 21.92], [-2.99, 2.57, 21.92], [-4.48, 4.01, 21.92], [-2.99, 5.45, 21.92], [-2.99, 2.67, 23.99], [-4.48, 4.12, 23.99], [-2.99, 5.56, 23.99], [-4.48, 1.23, 23.99], [-4.48, 4.22, 26.06], [-2.99, 5.66, 26.06], [-4.48, 1.34, 26.06], [-2.99, 2.78, 26.06], [-5.97, -0.0, 28.13], [-4.48, 1.44, 28.13], [-5.97, 2.88, 28.13], [-4.48, 4.32, 28.13], [-0.0, 1.84, 7.41], [-1.49, 3.28, 7.41], [-0.0, 4.72, 7.41], [-1.49, 0.4, 7.41], [-1.49, 3.38, 9.48], [-0.0, 4.83, 9.48], [-1.49, 0.5, 9.48], [-0.0, 1.94, 9.48], [-0.0, 4.93, 11.56], [-1.49, 0.61, 11.56], [-0.0, 2.05, 11.56], [-1.49, 3.49, 11.56], [-1.49, 0.71, 13.63], [-0.0, 2.15, 13.63], [-1.49, 3.59, 13.63], [-0.0, 5.03, 13.63], [-0.0, 2.26, 15.7], [-1.49, 3.7, 15.7], [-0.0, 5.14, 15.7], [-1.49, 0.82, 15.7], [-1.49, 3.8, 17.77], [-0.0, 5.24, 17.77], [-1.49, 0.92, 17.77], [-0.0, 2.36, 17.77], [-0.0, 5.35, 19.84], [-1.49, 1.02, 19.84], [-0.0, 2.47, 19.84], [-1.49, 3.91, 19.84], [-1.49, 1.13, 21.92], [-0.0, 2.57, 21.92], [-1.49, 4.01, 21.92], [-0.0, 5.45, 21.92], [-0.0, 2.67, 23.99], [-1.49, 4.12, 23.99], [0.0, 5.56, 23.99], [-1.49, 1.23, 23.99], [-1.49, 4.22, 26.06], [0.0, 5.66, 26.06], [-1.49, 1.34, 26.06], [-0.0, 2.78, 26.06], [-2.99, -0.0, 28.13], [-1.49, 1.44, 28.13], [-2.99, 2.88, 28.13], [-1.49, 4.32, 28.13], [-5.97, 1.84, 7.41], [-7.46, 3.28, 7.41], [-5.97, 4.72, 7.41], [-7.46, 0.4, 7.41], [-7.46, 3.38, 9.48], [-5.97, 4.83, 9.48], [-7.46, 0.5, 9.48], [-5.97, 1.94, 9.48], [-5.97, 4.93, 11.56], [-7.46, 0.61, 11.56], [-5.97, 2.05, 11.56], [-7.46, 3.49, 11.56], [-7.46, 0.71, 13.63], [-5.97, 2.15, 13.63], [-7.46, 3.59, 13.63], [-5.97, 5.03, 13.63], [-5.97, 2.26, 15.7], [-7.46, 3.7, 15.7], [-5.97, 5.14, 15.7], [-7.46, 0.82, 15.7], [-7.46, 3.8, 17.77], [-5.97, 5.24, 17.77], [-7.46, 0.92, 17.77], [-5.97, 2.36, 17.77], [-5.97, 5.35, 19.84], [-7.46, 1.02, 19.84], [-5.97, 2.47, 19.84], [-7.46, 3.91, 19.84], [-7.46, 1.13, 21.92], [-5.97, 2.57, 21.92], [-7.46, 4.01, 21.92], [-5.97, 5.45, 21.92], [-5.97, 2.67, 23.99], [-7.46, 4.12, 23.99], [-5.97, 5.56, 23.99], [-7.46, 1.23, 23.99], [-7.46, 4.22, 26.06], [-5.97, 5.66, 26.06], [-7.46, 1.34, 26.06], [-5.97, 2.78, 26.06], [0.0, 0.0, 28.13], [-7.46, 1.44, 28.13], [-8.96, 2.88, 28.13], [-7.46, 4.32, 28.13], [-3.71, 4.56, 53.07], [-1.99, 2.6, 52.12], [-3.77, 0.67, 50.98], [-1.54, 4.39, 49.03], [-4.24, 2.44, 47.98], [-1.56, 0.52, 46.92], [-3.79, 4.37, 45.06], [-2.0, 2.44, 44.0], [-3.8, 0.52, 42.95], [-1.55, 4.37, 41.08], [-4.24, 2.44, 40.03], [-1.56, 0.52, 38.97], [-3.79, 4.37, 37.11], [-2.0, 2.44, 36.05], [-3.76, 0.51, 35.0], [-1.56, 4.25, 32.99], [-4.26, 2.28, 31.84], [-1.37, 0.31, 30.87], [-8.19, 4.56, 53.07], [-6.47, 2.6, 52.12], [-8.25, 0.67, 50.98], [-6.02, 4.39, 49.03], [-8.72, 2.44, 47.98], [-6.04, 0.52, 46.92], [-8.27, 4.37, 45.06], [-6.48, 2.44, 44.0], [-8.28, 0.52, 42.95], [-6.03, 4.37, 41.08], [-8.72, 2.44, 40.03], [-6.04, 0.52, 38.97], [-8.27, 4.37, 37.11], [-6.48, 2.44, 36.05], [-8.23, 0.49, 34.97], [-5.97, 4.17, 33.07], [-8.74, 2.39, 31.86], [-6.13, 0.35, 31.07]], "relaxed_positions_A": [[-2.99, 1.84, 7.41], [-4.48, 3.28, 7.41], [-2.99, 4.72, 7.41], [-4.48, 0.4, 7.41], [-4.48, 3.38, 9.48], [-2.99, 4.83, 9.48], [-4.48, 0.5, 9.48], [-2.99, 1.94, 9.48], [-2.99, 4.93, 11.56], [-4.48, 0.61, 11.56], [-2.99, 2.05, 11.56], [-4.48, 3.49, 11.56], [-4.48, 0.71, 13.63], [-2.99, 2.15, 13.63], [-4.48, 3.59, 13.63], [-2.99, 5.03, 13.63], [-2.99, 2.26, 15.7], [-4.48, 3.7, 15.7], [-2.99, 5.14, 15.7], [-4.48, 0.82, 15.7], [-4.48, 3.8, 17.77], [-2.99, 5.24, 17.77], [-4.48, 0.92, 17.77], [-2.99, 2.36, 17.77], [-2.99, 5.35, 19.84], [-4.48, 1.02, 19.84], [-2.99, 2.47, 19.84], [-4.48, 3.91, 19.84], [-4.48, 1.13, 21.92], [-2.99, 2.57, 21.92], [-4.48, 4.01, 21.92], [-2.99, 5.45, 21.92], [-2.99, 2.67, 23.98], [-4.48, 4.11, 23.96], [-2.98, 5.55, 23.97], [-4.48, 1.23, 23.96], [-4.48, 4.23, 26.05], [-2.98, 5.65, 26.06], [-4.48, 1.34, 26.05], [-2.98, 2.77, 26.08], [-5.96, 0.01, 28.12], [-4.48, 1.44, 28.06], [-5.97, 2.9, 28.05], [-4.47, 4.32, 28.07], [0.0, 1.84, 7.41], [-1.49, 3.28, 7.41], [0.0, 4.72, 7.41], [-1.49, 0.4, 7.41], [-1.49, 3.38, 9.48], [0.0, 4.83, 9.48], [-1.49, 0.5, 9.48], [0.0, 1.94, 9.48], [0.0, 4.93, 11.56], [-1.49, 0.61, 11.56], [0.0, 2.05, 11.56], [-1.49, 3.49, 11.56], [-1.49, 0.71, 13.63], [0.0, 2.15, 13.63], [-1.49, 3.59, 13.63], [0.0, 5.03, 13.63], [0.0, 2.26, 15.7], [-1.49, 3.7, 15.7], [0.0, 5.14, 15.7], [-1.49, 0.82, 15.7], [-1.49, 3.8, 17.77], [0.0, 5.24, 17.77], [-1.49, 0.92, 17.77], [0.0, 2.36, 17.77], [0.0, 5.35, 19.84], [-1.49, 1.02, 19.84], [0.0, 2.47, 19.84], [-1.49, 3.91, 19.84], [-1.49, 1.13, 21.92], [0.0, 2.57, 21.92], [-1.49, 4.01, 21.92], [0.0, 5.45, 21.92], [0.0, 2.67, 23.98], [-1.49, 4.11, 23.97], [0.0, 5.55, 23.98], [-1.49, 1.23, 23.98], [-1.49, 4.22, 26.05], [0.01, 5.65, 26.07], [-1.49, 1.34, 26.05], [0.0, 2.77, 26.09], [-3.01, 0.0, 28.06], [-1.5, 1.46, 28.1], [-3.0, 2.9, 28.06], [-1.5, 4.31, 28.08], [-5.97, 1.84, 7.41], [-7.46, 3.28, 7.41], [-5.97, 4.72, 7.41], [-7.46, 0.4, 7.41], [-7.46, 3.38, 9.48], [-5.97, 4.83, 9.48], [-7.46, 0.5, 9.48], [-5.97, 1.94, 9.48], [-5.97, 4.93, 11.56], [-7.46, 0.61, 11.56], [-5.97, 2.05, 11.56], [-7.46, 3.49, 11.56], [-7.46, 0.71, 13.63], [-5.97, 2.15, 13.63], [-7.46, 3.59, 13.63], [-5.97, 5.03, 13.63], [-5.97, 2.26, 15.7], [-7.46, 3.7, 15.7], [-5.97, 5.14, 15.7], [-7.46, 0.82, 15.7], [-7.46, 3.8, 17.77], [-5.97, 5.24, 17.77], [-7.46, 0.92, 17.77], [-5.97, 2.36, 17.77], [-5.97, 5.35, 19.84], [-7.46, 1.02, 19.84], [-5.97, 2.47, 19.84], [-7.46, 3.91, 19.84], [-7.46, 1.13, 21.92], [-5.97, 2.57, 21.92], [-7.46, 4.01, 21.92], [-5.97, 5.45, 21.92], [-5.97, 2.67, 23.97], [-7.46, 4.11, 23.97], [-5.97, 5.55, 23.99], [-7.46, 1.23, 23.97], [-7.46, 4.23, 26.06], [-5.97, 5.65, 26.06], [-7.46, 1.34, 26.06], [-5.97, 2.77, 26.08], [0.01, -0.01, 28.09], [-7.47, 1.45, 28.09], [-8.94, 2.91, 28.1], [-7.46, 4.32, 28.09], [-3.71, 4.51, 52.69], [-1.99, 2.55, 51.74], [-3.78, 0.62, 50.6], [-1.54, 4.35, 48.64], [-4.24, 2.4, 47.59], [-1.57, 0.47, 46.54], [-3.79, 4.32, 44.67], [-2.01, 2.4, 43.62], [-3.81, 0.47, 42.57], [-1.56, 4.32, 40.7], [-4.24, 2.4, 39.64], [-1.57, 0.47, 38.59], [-3.79, 4.32, 36.72], [-2.01, 2.4, 35.67], [-3.8, 0.47, 34.63], [-1.62, 4.32, 32.68], [-4.16, 2.41, 31.55], [-1.44, 0.39, 30.48], [-8.19, 4.51, 52.69], [-6.47, 2.55, 51.74], [-8.25, 0.62, 50.6], [-6.02, 4.35, 48.64], [-8.72, 2.4, 47.59], [-6.05, 0.47, 46.54], [-8.27, 4.32, 44.67], [-6.48, 2.4, 43.62], [-8.28, 0.47, 42.57], [-6.03, 4.32, 40.7], [-8.72, 2.4, 39.64], [-6.05, 0.47, 38.59], [-8.27, 4.32, 36.72], [-6.48, 2.4, 35.67], [-8.26, 0.45, 34.6], [-5.96, 4.22, 32.75], [-8.78, 2.53, 31.52], [-6.16, 0.48, 30.81]], "largest_force_eV_per_A": 0.049}, "notes_on_the_results": {"warnings": ["In r²SCAN's narrower gaps the two crystals' bands overlap, so charge that passes between them may make the offsets too small."]}, "run_times": ["structure search with the learned potential PET-MAD and D3 (168 atoms): 150 s on 16 vCPUs (AMD EPYC).", "r²SCAN+rVV10 potentials and edges of a bulk crystal in our DFT code, 2 runs (3 to 4 atoms): 4 to 5 s each on 16 vCPUs (AMD EPYC).", "HSE06 band edges of a bulk crystal in our DFT code, 2 runs (3 to 4 atoms): 7 to 26 s each on 16 vCPUs (AMD EPYC, Intel Xeon).", "r²SCAN+rVV10 relaxation of a slab in our DFT code, 4 runs (36 to 168 atoms): 40 to 4,144 s each on 16 vCPUs (AMD EPYC, Intel Xeon).", "r²SCAN+rVV10 single point of a slab in our DFT code (168 atoms): 440 s on 60 vCPUs (Intel Xeon).", "r²SCAN+rVV10 single point of a slab in our DFT code, 2 runs (36 to 132 atoms): 40 to 125 s each on 16 vCPUs (AMD EPYC, Intel Xeon)."]}